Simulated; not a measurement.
{"property": "nucleation of a metal on a surface: a small cluster, flat against heaped", "metal": "Mo", "atoms": 6, "substrate": "monolayer MoSe₂", "series": ["Mo clusters on monolayer MoSe₂, by the number of atoms", "Clusters of 6 atoms on monolayer MoSe₂, by the metal", "Clusters of 6 Mo atoms, by the substrate"], "slab": "It's one free-standing layer. Its cell has 48 atoms.", "method": "Plane-wave PAW DFT, with a dipole correction, a 2×2 k-mesh and 0.03 eV of Gaussian smearing, from which the energies are extrapolated to none. r²SCAN+rVV10 (cutoff 450 eV) chose the structures. PBEsol (420 eV) and rev-vdW-DF2 (420 eV) relaxed those again wherever they give a value, with no wider search. Each of these has its own lattice constant. HSE06+D3(BJ) (420 eV) gives single points on r²SCAN+rVV10's structures. In the DFT code each final energy had a search for lower electronic states with collinear spins, which doesn't try every magnetic order. There is no spin–orbit, zero-point or thermal term, and no vibrations were calculated. The free atom is in each method's lowest state, which needn't be the real atom's.", "search": "The learned potentials PET-MAD-S v1.6.0 and PET-OMat-S v1.0.0 (with D3) and a third one relaxed 510 random, grown and altered starts, and any that split or came within 4.3 Å of its periodic image was dropped. r²SCAN+rVV10 at 450 eV on a 1×1 k-mesh shifted off Γ began to relax 25 of their low structures, and went on with 6, of which 4 had the full settings. A potential also chose some of the relaxations' steps, but every structure here ends on DFT's own forces (at most 0.06 eV/Å, or 0.08 in the other relaxed methods). In PBEsol and rev-vdW-DF2 the lone adatom is a lower one, at another site or spin than the one that is printed, from a separate search for its diffusion in the same cell. The clusters had no such search, so that is left out of the agreement on the binding's sign.", "definitions": "A cluster is heaped if an atom sits on top of others, or stands over 1.2 Å above one and clearly further from the slab, so an upright one counts. Any other is called flat, and can be tilted, puckered or even three-dimensional. Either may be a saddle. One under which a bond of the slab has parted counts apart, as reacted. Reactions, alloying and defects weren't searched for. But for their difference, the energies are of the lower of flat and heaped, and a positive binding is a gain.", "known_errors": "This method missed our own marks against measurements. In r²SCAN+rVV10, dimers' binding on metals had a median error of 47% (0.09 eV; always guessing the measured median gives 34%), too strong in 6 of 14, with the right sign in 10 of 11 changes over 0.1 eV. Lone atoms' binding, nearly all on metals, had a median error of 26% (0.53 eV; always guessing the measured median gives 15%), too strong in 21 of 26, with the right sign in 48 of 62 changes over 0.1 eV. Whether the flat cluster of six is the lower gave the observed wetting in 50 of 59 pairs, and wrongly said 'wets' in 9 and 'does not wet' in 0, while guessing that metals alone are wetted gets 50. No nitride, silica or passivated face was among these. A search of twice the effort from another seed, on 25 random pairs of this sort, ended over 0.1 eV lower for 8 of 129 structures and as much higher for 1 (by at most 1.2 eV, or 11% of that one's binding against free atoms). It found 6 forms that the first hadn't, and missed 3. With a denser mesh (and a metal one layer thicker) or a wider sheet, the binding per atom of 12 clusters of four against free atoms moved by at most 0.09 eV (2%). Heaped less flat moved by at most 0.11 eV (10% of its mean size), but for one case whose new search missed the lowest heap, by 2.0 eV.", "doubts": ["Some of these results are doubtful; see the notes after them."], "energies_eV": {"heaped less flat, for the whole cluster (positive if flat is lower)": {"r²SCAN+rVV10": -2.12, "PBEsol": -2.49, "rev-vdW-DF2": -2.04, "HSE06+D3(BJ)": -1.33}, "binding per atom, against lone adatoms": {"r²SCAN+rVV10": 2.28, "PBEsol": 3.01, "rev-vdW-DF2": 2.94, "HSE06+D3(BJ)": 1.92}, "binding of the last atom, against a lone adatom": {"r²SCAN+rVV10": 3.42, "PBEsol": 4.4, "rev-vdW-DF2": 4.12}, "energy per atom over the bulk metal": {"r²SCAN+rVV10": 2.74, "PBEsol": 2.66, "rev-vdW-DF2": 2.6}, "binding per atom, against free atoms": {"r²SCAN+rVV10": 3.24, "PBEsol": 4.46, "rev-vdW-DF2": 4.16, "HSE06+D3(BJ)": 3.17}, "binding against two clusters, of 4 and 2 atoms": {"r²SCAN+rVV10": 4.62, "PBEsol": 4.99, "rev-vdW-DF2": 4.51, "HSE06+D3(BJ)": 4.02}, "binding against two clusters, of 3 and 3 atoms": {"r²SCAN+rVV10": 5.45, "PBEsol": 5.83, "rev-vdW-DF2": 5.46}}, "agreement_on_the_sign": {"heaped less flat, for the whole cluster (positive if flat is lower)": "all 4 methods agree", "binding per atom, against lone adatoms": "all 2 methods agree"}, "reacted_over_the_lowest_intact_in_r²SCAN+rVV10_eV": -2.6, "structures_in_r²SCAN+rVV10": {"surface_cell_ang": [[13.22, 0.0], [6.61, 11.44]], "flat": {"shape": "planar", "raised_atoms": 0, "distances_between_neighbours_ang": [2.13, 2.14, 2.39, 2.4, 2.42, 2.48, 2.52, 2.74, 2.74], "each_atom's_nearest_in_the_slab_ang": ["Se 2.51", "Se 2.61", "Se 2.58", "Se 2.62", "Se 2.67", "Se 2.69"], "heights_over_the_clean_slab's_highest_atom_but_H_ang": [2.41, 2.54, 2.42, 2.53, 2.52, 2.52], "largest_move_of_a_slab_atom_but_H_ang": 0.11, "bader_charge_e": 1.2, "atoms'_Hirshfeld_moments_muB": [0.3, 0.9, -0.9, 0.9, -0.7, -0.7], "moment_of_the_cell_muB": 0.0, "highest_filled_and_lowest_empty_level_on_the_mesh_from_the_vacuum_eV": [-4.17, -4.01], "binding_within_the_cluster_lifted_off_and_frozen_eV": 13.09, "binding_of_that_frozen_cluster_to_the_slab_eV": 4.24, "distance_to_its_periodic_image_ang": 8.1, "atoms_from_its_middle_ang": ["Mo -0.66 -0.01 -0.08", "Mo 0.77 2.32 0.05", "Mo 1.73 -0.01 -0.07", "Mo 0.82 -2.31 0.04", "Mo -1.35 2.31 0.03", "Mo -1.32 -2.31 0.03"], "nearest_slab_atoms_ang": ["Se -0.59 -0.01 -2.59", "Se 2.74 -0.02 -2.44", "Se 1.12 2.88 -2.47", "Se 1.13 -2.90 -2.49", "Se -2.15 2.84 -2.47", "Se -2.17 -2.86 -2.46"]}, "heaped": {"shape": "three-dimensional", "raised_atoms": 3, "distances_between_neighbours_ang": [2.36, 2.38, 2.42, 2.43, 2.44, 2.5, 2.53, 2.55, 2.6, 2.61, 2.61, 2.8], "each_atom's_nearest_in_the_slab_ang": ["Se 2.46, Se 2.66, Se 2.69", "Se 4.20", "Se 4.19", "Se 2.47", "Se 4.11", "Se 2.44, Se 2.61, Se 2.64"], "heights_over_the_clean_slab's_highest_atom_but_H_ang": [1.69, 3.84, 3.8, 1.89, 3.65, 1.63], "largest_move_of_a_slab_atom_but_H_ang": 0.19, "bader_charge_e": 1.24, "atoms'_Hirshfeld_moments_muB": [0.0, 0.0, 0.0, 0.0, 0.0, 0.0], "moment_of_the_cell_muB": 0.0, "highest_filled_and_lowest_empty_level_on_the_mesh_from_the_vacuum_eV": [-3.77, -3.42], "binding_within_the_cluster_lifted_off_and_frozen_eV": 14.14, "binding_of_that_frozen_cluster_to_the_slab_eV": 5.31, "distance_to_its_periodic_image_ang": 10.4, "atoms_from_its_middle_ang": ["Mo 0.23 1.50 -1.06", "Mo 1.06 0.77 1.09", "Mo -0.17 -1.33 1.05", "Mo 1.40 -0.76 -0.86", "Mo -1.31 0.72 0.90", "Mo -1.19 -0.91 -1.12"], "nearest_slab_atoms_ang": ["Se 0.22 -0.09 -2.93", "Se -1.47 -2.98 -2.68", "Se -3.14 -0.07 -2.69", "Se 1.86 2.80 -2.70", "Se -1.48 2.79 -2.71", "Se 3.50 -0.09 -2.72", "Se 1.84 -2.94 -2.72", "Mo -1.51 -1.07 -4.44"]}, "reacted": {"shape": "three-dimensional", "distances_between_neighbours_ang": [2.35, 2.36, 2.48, 2.48, 2.5, 2.51, 2.52, 2.52, 2.6, 2.6, 2.71, 2.98, 3.24], "each_atom's_nearest_in_the_slab_ang": ["Se 2.55, Se 2.58, Se 2.65", "Se 2.55, Se 2.58, Se 2.65", "Se 2.54", "Se 2.72, Se 3.08", "Se 2.73, Se 3.09", "Mo 2.57, Se 2.77, Se 2.77"], "heights_over_the_clean_slab's_highest_atom_but_H_ang": [1.55, 1.55, 3.46, 2.15, 2.16, 0.27], "slab_bonds_parted": {"Mo–Se": 3}, "largest_move_of_a_slab_atom_but_H_ang": 4.01, "bader_charge_e": 2.24, "atoms'_Hirshfeld_moments_muB": [0.0, 0.0, 0.0, 0.0, 0.0, 0.0], "moment_of_the_cell_muB": 0.0, "highest_filled_and_lowest_empty_level_on_the_mesh_from_the_vacuum_eV": [-4.4, -3.83], "distance_to_its_periodic_image_ang": 9.8, "atoms_from_its_middle_ang": ["Mo -1.78 -0.53 -0.31", "Mo -0.42 1.81 -0.30", "Mo -0.12 0.07 1.60", "Mo 0.23 -1.86 0.29", "Mo 1.73 0.72 0.30", "Mo 0.37 -0.21 -1.59"], "nearest_slab_atoms_ang": ["Se -2.32 1.34 1.39", "Se -3.61 0.16 -1.93", "Se -1.94 3.05 -1.93", "Mo 1.52 -0.87 -3.79", "Se -1.86 -2.73 -1.79", "Se 1.43 2.98 -1.79", "Se 1.45 -2.73 -1.98", "Se 3.09 0.11 -1.98", "Mo -0.20 2.00 -3.49", "Mo -1.83 -0.82 -3.49"]}}, "states_in_HSE06+D3(BJ)": {"flat": {"moment_of_the_cell_muB": 0.0, "highest_filled_and_lowest_empty_level_on_the_mesh_from_the_vacuum_eV": [-4.22, -3.76]}, "heaped": {"moment_of_the_cell_muB": 0.0, "highest_filled_and_lowest_empty_level_on_the_mesh_from_the_vacuum_eV": [-3.77, -3.25]}, "clean slab": {"band_edges_from_the_vacuum_on_a_3x3_mesh_through_Gamma_eV": [-5.72, -3.81]}, "D3's_part_of_heaped_less_flat_which_can_jump_with_coordination_eV": 0.77}, "lone_adatom": {"binding_against_the_free_atom_eV": {"r²SCAN+rVV10": 0.97, "PBEsol": 1.45, "rev-vdW-DF2": 1.22, "HSE06+D3(BJ)": 1.25}, "in_r²SCAN+rVV10": {"each_atom's_nearest_in_the_slab_ang": ["Se 2.71, Se 2.71, Se 2.71"], "heights_over_the_clean_slab's_highest_atom_but_H_ang": [1.91], "largest_move_of_a_slab_atom_but_H_ang": 0.06, "bader_charge_e": 0.48, "atoms'_Hirshfeld_moments_muB": [4.7], "moment_of_the_cell_muB": 6.0, "highest_filled_and_lowest_empty_level_on_the_mesh_from_the_vacuum_eV": [-4.32, -3.79]}}, "free_atom's_unpaired_electrons": {"r²SCAN+rVV10": 6.0, "PBEsol": 6.0, "rev-vdW-DF2": 6.0, "HSE06+D3(BJ)": 6.0}, "bulk_metal_cohesive_energy_eV": {"r²SCAN+rVV10": 5.99, "PBEsol": 7.12, "rev-vdW-DF2": 6.76}, "clean_slab_in_r²SCAN+rVV10": {"band_edges_from_the_vacuum_on_a_3x3_mesh_through_Gamma_eV": [-5.58, -4.01]}, "other_runs": "Those of the lone adatom, the clean slab and the other references are in this pair's record of two atoms, and each smaller cluster's in its own.", "notes_on_the_results": {"doubts": ["With 2, 3, 4 and 6 Mo a reacted structure lies lower in r²SCAN+rVV10, so the intact ones that the energies use are only metastable."]}, "run_times": ["relaxations with a learned potential, and not DFT, 5 runs (54 atoms): 1 to 23 s each on one shared H100.", "search for a cluster's structures on the learned potential PET-MAD-S v1.6.0 (54 atoms): 478 s on 8 vCPUs (AMD EPYC).", "search for a cluster's structures on the learned potential PET-OMat-S v1.0.0 (54 atoms): 314 s on 8 vCPUs (AMD EPYC).", "r²SCAN+rVV10 points of a first look at a cluster, in the DFT code, 12 runs (54 atoms): 246 to 2,030 s each on 8 vCPUs (AMD EPYC, AMD EPYC 9755, Intel Xeon).", "r²SCAN+rVV10 points of a first look at a cluster (first steps chosen on PET-MAD-S v1.6.0, corrected to them), in the DFT code, 8 runs (54 atoms): 346 to 923 s each on 8 vCPUs (AMD EPYC, AMD EPYC 9755, Intel Xeon).", "r²SCAN+rVV10 points of a first look at a cluster (first steps chosen on PET-OMat-S v1.0.0, corrected to them), in the DFT code, 5 runs (54 atoms): 332 to 905 s each on 8 vCPUs (AMD EPYC, AMD EPYC 9755, Intel Xeon).", "r²SCAN+rVV10 points that relax a cluster (first steps chosen on PET-OMat-S v1.0.0, corrected to them), in the DFT code, 3 runs (54 atoms): 87 to 373 s each on 8 vCPUs (AMD EPYC 9755).", "r²SCAN+rVV10 points that relax a cluster (first steps chosen on PET-MAD-S v1.6.0, corrected to them), in the DFT code (54 atoms): 1,409 s on 8 vCPUs (AMD EPYC 9755).", "r²SCAN+rVV10 points that relax a cluster, in the DFT code, 2 runs (54 atoms): 97 to 253 s each on 8 vCPUs (AMD EPYC 9755).", "r²SCAN+rVV10 points that relax a cluster, with the search for lower states (first steps chosen on PET-OMat-S v1.0.0, corrected to them), in the DFT code, 2 runs (54 atoms): 488 to 1,547 s each on 16 vCPUs (Intel Xeon).", "r²SCAN+rVV10 points that relax a cluster, with the search for lower states (first steps chosen on PET-MAD-S v1.6.0, corrected to them), in the DFT code (54 atoms): 489 s on 16 vCPUs (AMD EPYC).", "r²SCAN+rVV10 points that relax a cluster, with the search for lower states, in the DFT code (54 atoms): 1,470 s on 16 vCPUs (Intel Xeon).", "PBEsol points that relax a cluster, with the search for lower states (first steps chosen on PET-OMat-S v1.0.0, corrected to them), in the DFT code (54 atoms): 1,093 s on 16 vCPUs (AMD EPYC).", "rev-vdW-DF2 points that relax a cluster, with the search for lower states (first steps chosen on PET-OMat-S v1.0.0, corrected to them), in the DFT code (54 atoms): 980 s on 16 vCPUs (Intel Xeon).", "HSE06+D3(BJ) single point of a cluster on its slab, with the search for lower states, in the DFT code, 2 runs (54 atoms): 99 to 154 s each on one H100.", "r²SCAN+rVV10 single points of a cluster lifted off its slab, with the search for lower states, in the DFT code, 2 runs (6 atoms): 404 to 537 s each on 8 vCPUs (AMD EPYC, Intel Xeon).", "PBEsol points that relax a cluster, with the search for lower states (first steps chosen on PET-MAD-S v1.6.0, corrected to them), in the DFT code (54 atoms): 351 s on 16 vCPUs (Intel Xeon).", "rev-vdW-DF2 points that relax a cluster, with the search for lower states (first steps chosen on PET-MAD-S v1.6.0, corrected to them), in the DFT code (54 atoms): 335 s on 16 vCPUs (AMD EPYC)."]}